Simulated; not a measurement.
{"material": "P-3m1 GeSb₄Te₇(0001) on I-42m Cu₂WS₄(001)", "family": "junctions of semiconductors and insulators", "design": {"substrate": "Cu2WS4", "film": "GeSb4Te7", "fit": 1}, "method": "Our DFT code. r²SCAN+rVV10 with PAW at 480 eV and a dipole correction, on two stoichiometric slabs that meet at one interface, in vacuum. A metal's slab is about 12 Å thick, and another's about 18 to 22 Å, or less in the densest crystals. The learned potential PET-MAD, with D3, thins the strained film, relaxes each slab's far face, and searches the placings of a few stored endings. It moves a magnetic metal, and some other magnets, only as a whole, and those thin as a usual metal does. For up to three pairs of endings, DFT then relaxes up to 6 Å on each side of the interface, with the rest of the film rigid, and the same atoms of each slab alone. The values are those of the pair with the highest work of separation less the cost of its two cuts, which is the potential's less what the bare slabs gain in DFT. Band edges are the unstrained bulk crystals' in HSE06, plus spin–orbit shifts from r²SCAN in VASP where an element is as heavy as Cu (in a magnet, only with Se, Br, Te or I). They are lined up by the atoms' potentials in each slab's middle, and followed to the interface along any field there. Where a metal's carriers enter r²SCAN's own bands, they are read just behind the relaxed atoms. The crystals were relaxed once beforehand in VASP's r²SCAN+rVV10, and PET-MAD ranked their faces.", "check_against_measurements": {"summary": "The valence offsets were compared with published measurements on 103 pairs, whatever face was measured, and the conduction offsets on 40, many of them derived from measured gaps. They were 0.91 and 0.93 eV off (root mean square). Half of the valence offsets were within 0.38 eV, but 19 missed by over 1 eV, and the worst by 3.9 eV. Sorted afterwards, those with a face that is said to be made neutral by a partly filled plane, or with a warning of a field, did no better than predicting no change, and those with a gap of over 6 eV were about 1.2 eV off. The work and the dipole are unchecked. About a fifth of the library was added after this comparison: most of its magnets, ordered alloys and semimetals, every crystal of over 24 atoms, and those with Pr, Nd or a noble gas.", "properties": {"valence offset": {"bar": "missed, with a mean error in a change of 0.92 eV, against a bar of 0.35 and 1.76 for predicting no change", "least_change_taken_as_resolved": "0.95 eV"}, "conduction offset": {"bar": "missed, with a mean error in a change of 0.70 eV, against a bar of 0.35 and 1.42 for predicting no change", "least_change_taken_as_resolved": "0.95 eV"}}}, "known_limit": "Our DFT code often warns that a k-mesh, which is shifted off Γ, lacks the crystal's symmetry. For 107 bulk crystals with that warning, the HSE06 gaps were within 0.1 eV of VASP's. Its effect on the slabs is untested.", "no_result": "The band edges of bulk GeSb₄Te₇ couldn't be calculated, so no DFT was run on the interface. The electrons did not reach self-consistency.", "run_times": ["r²SCAN+rVV10 potentials and edges of a bulk crystal in our DFT code, 2 runs (7 to 12 atoms): 9 to 17 s each on 16 vCPUs (AMD EPYC).", "HSE06 band edges of a bulk crystal in our DFT code, 2 runs (7 to 12 atoms): 12 to 36 s each on 16 vCPUs (AMD EPYC).", "structure search with the learned potential PET-MAD and D3 (248 atoms): 415 s on 16 vCPUs (AMD EPYC)."]}